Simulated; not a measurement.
{"formula": "Pd6GaGe", "space_group": "I-42m", "property": "orbital make-up of the electronic states", "method": {"name": "r²SCAN, with Löwdin's projections of the states", "program": "our DFT code", "known_error": "In our tests on 61 crystals, our DFT code and VASP agreed within 0.05 eV on a centre and 1 point on a share nine times in ten, but another choice of orbitals often changes a share by 10 to 60% of itself, and typically moves a centre by 0.1 eV, or by 0.3 for an early metal's d and 0.7 for a metal's p."}, "notes": ["Our DFT code projects the states on free atoms' orbitals, made orthogonal by Löwdin's method, and our own script averages over energy, so counts and shares are approximate.", "A shell's centre is the mean energy of the middle 80% of its filled states, over all its element's atoms, and its marks are the means around their 10% and 90% points. Its count includes its share of the bonds, so a formally empty shell has one too.", "Energies are from the Fermi level, and states are counted down to −12 eV, or −17 for Ga 4s, Ga 4p, Ge 4s and Ge 4p. A shell may have gaps between its marks, so its centre is a mean and needn't be a level. Weight in a distant band can pull a mark far out, and the centre too.", "Densities of states are of both spins, and are converged to about 5%, except beside narrow peaks and in dips. Those at the Fermi level are averaged over about 0.1 eV, so beside a steep edge they take in its tail.", "The rest of the states lies in shells that aren't named, such as most elements' outer s, or in no orbital, as between the atoms. Most metals' empty p shells aren't projected on, so their neighbours' counts and shares take in part of that weight."], "values": {"filled_shells": {"Pd 4d": {"electrons_per_atom": 9.3, "centre_eV": -2.79, "lower_mark_eV": -4.8, "upper_mark_eV": -0.9}, "Ga 4s": {"electrons_per_atom": 1.2, "centre_eV": -6.82, "lower_mark_eV": -8.0, "upper_mark_eV": -1.1}, "Ga 4p": {"electrons_per_atom": 2.0, "centre_eV": -3.8, "lower_mark_eV": -5.7, "upper_mark_eV": -1.1}, "Ge 4s": {"electrons_per_atom": 1.4, "centre_eV": -9.05, "lower_mark_eV": -10.4, "upper_mark_eV": -1.7}, "Ge 4p": {"electrons_per_atom": 2.5, "centre_eV": -4.4, "lower_mark_eV": -5.9, "upper_mark_eV": -1.4}}, "states_at_the_fermi_level_per_eV_per_atom": 0.42, "mean_states_per_eV_per_atom_in_ranges_from_the_fermi_level": {"−1.5 to 0 eV": 1.11, "−0.3 to 0 eV": 0.62, "0 to 0.3 eV": 0.31, "0 to 1.5 eV": 0.29}, "shares_at_the_fermi_level_percent": {"Pd 4d": 63, "Ge 4p": 7, "Ga 4p": 7, "Ga 4s": 4, "Ge 4s": 4, "the rest": 15}, "states_at_the_fermi_level_per_eV_per_atom_of_its_element": {"Pd 4d": 0.35, "Ga 4s": 0.14, "Ga 4p": 0.23, "Ge 4s": 0.12, "Ge 4p": 0.25}}, "structure": {"cell": {"a": 5.408, "c": 8.097}, "sites": [["Pd", "4c", 0, 0.5, 0], ["Pd", "8i", 0.192, 0.192, 0.254], ["Ga", "2a", 0, 0, 0], ["Ge", "2b", 0, 0, 0.5]], "relaxed_in": "r²SCAN", "starting_structure": "a guess, made by putting other elements into another crystal's structure, and relaxing or resizing it with learned potentials"}, "ground_state": {"method": "r²SCAN", "program": "our DFT code", "energy_above_hull_meV_per_atom": 15, "magnetic_order": "none"}, "notes_on_the_results": {"notes": ["Within 1.5 eV of the Fermi level the density of states, per eV and atom and averaged over about 0.1 eV, is highest (1.83) at −1.25 eV. Within 1.5 eV of the Fermi level it is lowest (0.12) at +0.55 eV."]}, "run_times": {"this_property": ["Our DFT code, r²SCAN single point with density of states (8 atoms, 9×9×9 k-mesh, 16×16×16 k-mesh for the density of states): 32 s on 16 vCPUs (AMD EPYC)."]}}